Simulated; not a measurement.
{"series": "The ideal strength of diamond-cubic Si in tension along [1 1 1], with a guest on 1 of 32 Si sites", "what_changes": "the guest", "about": "These values are gathered from the members' own records, and the series may have further members that aren't given here. A pair of members is compared in the methods that have both. The methods disagree on it if two put it in opposite orders, each by more than any stated margin, and it's otherwise too close to tell if one is within that margin. Signs are counted likewise. A percentage is null where the mean size is within the margin. Agreement between methods doesn't show that they're right.", "quantities": [{"quantity": "the peak stress, in GPa", "methods_and_checks": ["The ideal strength is the first peak of the true stress against the engineering strain, along a path that keeps the cell's periodicity and the symmetry that the load leaves. It is an upper bound for a crystal with no defects, and real ones usually fail far below it. But where a guest's first peak comes at under 65% of the strain of the pure host's, its path is followed on, and a clearly higher peak is given in its place, unless the cell keeps a strain of over 5% along the load, or a change in energy of over 0.2 eV, once it's unloaded from there. Each functional followed its own path in VASP 6.6.1 (a patched build), but any value of HSE06's is an estimate from a single point. Earlier instabilities were tested only in the pure host. Values of this sort haven't been checked against measurements."], "agreement": {"margin": 0.2, "all methods": {"on_each_pair's_order": {"agree": 8, "disagree": 2}}, "PBEsol against r2SCAN": {"on_each_pair's_order": {"agree": 9, "disagree": 0, "too_close_to_tell": 1}, "mean_difference": -0.62, "mean_absolute_difference_as_percent_of_the_mean_size": 3.1}, "HSE06 against r2SCAN": {"on_each_pair's_order": {"agree": 8, "disagree": 2}, "mean_difference": 1.84, "mean_absolute_difference_as_percent_of_the_mean_size": 9.1}}}, {"quantity": "the peak stress's change from the pure host's, in per cent"}]}